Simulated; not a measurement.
{"property": "local vibrational modes of a defect", "host": "wurtzite GaN", "formula": "GaN", "defect": "Mg on a site of Ga paired with an interstitial F", "symbol": "Mg_Ga–F_i", "charge": "0", "space_group_of_the_host": "P6_3mc", "series": ["Local modes of an interstitial F paired with another defect, in wurtzite GaN", "Local modes of Mg_Ga–F_i in wurtzite GaN, by charge", "Local modes of Mg_Ga–F_i(0) across hosts"], "method": "Every value is calculated by DFT, and not measured, in the plane-wave PAW program VASP 6.6.1, and is in the meta-GGA r²SCAN unless it's under another method's name. The cell has 72 sites, on the lattice of r²SCAN in our DFT code, with one mean-value k-point, a cutoff of 500 eV and the PAW files F_GW_new, Ga_d_GW, Mg and N_GW_new. Each run began with a rough one in PBEsol. The form and spin that it starts from were the lowest at this charge in HSE06, in a search of many sites, shapes and spins in our DFT code, on an earlier build, in which this charge is stable for some Fermi levels. That leaves out states whose carrier spreads into the host's bands. Such a search misses a lower form in about 4% of cases. r²SCAN relaxed that start, and moved each light atom (F#1 and Mg#2) by ±0.02 Å along three axes. The other force constants began as the perfect supercell's in r²SCAN, with guessed springs for new bonds. Those that a local mode needs were then calculated, by further moves along it, until at least 95% of it lay along calculated moves. That analysis is by our own code. To compare methods, the screened hybrid HSE06 and the GGAs PBEsol and RPBE were each set to relax the defect in that cell, and to move it there along the highest of those modes, up to three (only the highest of a degenerate set), allowing for a small change in their shape. All keep that one lattice. Each method's own would change its values. There is no dispersion term, spin–orbit coupling, temperature or zero-point expansion of the lattice.", "lab_check": "For modes of heavier atoms, r²SCAN passed a check against 45 measured lines in semiconductors, with none in an oxide. It found no mode for one. Its harmonic values of the rest were 2.0% off on average and 9% at worst, and its changes between defects in one host were 8% off, with the right sign in 269 of the 270 that were over 3%. HSE06 was about 2% off, and PBEsol and RPBE 3 to 4% too low. Over both H and heavier atoms, 45 isotope shifts were 4.6% off. Most of the measured lines were read in abstracts, reviews and tables, and no mode in a gap of the host's bands was among them.", "known_error": "In 95 defects in oxides, nitrides and other crystals with wide gaps, a cell of about twice this size changed local modes by 0.5% on average and 2.6% at most, but for one that relaxed otherwise. A 2×2×2 k-mesh changed those of about 120 defects by 0.2% on average and 3% at most. Harder PAW files at 950 eV changed 115 defects' modes by 0.5% on average and 7% at most. Moving every atom changed three defects' by at most 0.2%. A mode near a band's edge can count as local in one cell and not in another, and one can be missed if it's weakly localised, above all in a gap, or if it lies mostly on a displaced neighbour. Under 1,000 cm⁻¹ HSE06's values, which come from its forces, are now and then rough. ", "definitions": "A local mode here lies outside the perfect crystal's phonon bands (over 1% above their top, or in a gap and 2.5% clear of them), and has at least 30% of its kinetic energy on the light atoms and their neighbours. The defect's other atoms may have modes of their own, which are given apart, and only where they were calculated and lie over 2% above the bands. The point group is that of the atoms within about 3 Å of the defect, to 0.05 Å. Modes that it makes degenerate are given as one, at their mean, since the cell's shape and its k-points can split them, and can lower the point group too. Wavenumbers are harmonic unless they're called anharmonic, and are for each element's commonest isotope. Whether a mode shows in infrared absorption or Raman scattering isn't calculated. A light atom's force constants and own wavenumbers are with every other atom held, along its three principal axes, and aren't lines of a spectrum. Its quartiles are those of the wavenumbers among which its kinetic energy along that axis is shared once all atoms move. Inside the host's bands these are rough, since they rest mostly on the perfect crystal's force constants, and are no sharp lines. A small v is a vacancy.", "structure_in_r²SCAN": {"shape": "One F lies between the sites, with 1 N at 1.50 Å and 1 Mg at 1.86 Å. One Mg lies 0.76 Å from a 4-fold site of Ga, with 1 F at 1.86 Å, 4 N at 1.98 to 2.37 Å and 2 Ga at 2.70 to 2.71 Å. Those two atoms are 1.86 Å apart.", "point_group": "Cs", "atoms_Å": {"F#1": "0.000 0.000 0.000", "Mg#2": "-0.404 0.212 -1.805", "N#3": "-0.414 0.220 1.427", "N#4": "-2.130 -0.766 -1.767", "N#5": "-0.409 2.198 -1.770", "N#6": "1.349 -0.797 -1.836", "N#7": "-0.408 0.216 -4.171", "Ga#8": "-2.091 -0.751 -3.684", "Ga#9": "-0.404 2.159 -3.684", "Ga#10": "1.168 2.966 -1.055", "Ga#11": "-2.014 -2.518 -1.056", "Ga#12": "1.199 -2.520 -1.059", "Ga#13": "1.287 -0.759 -3.726"}, "largest_force_left_eV/Å": 0.003}, "electrons_in_r²SCAN": {"net_spin_μB": 0, "least_gap_within_one_spin_at_the_k_point_eV": 3.31, "energies_of_other_net_spins_above_it_unrelaxed_eV": {"2 μB": 3.46}}, "top_of_the_host's_phonon_bands_in_r²SCAN": "742 cm⁻¹, from the force constants of a perfect cell of 156 sites. Those lack the long-range field of the longest longitudinal optical waves, which may lie higher, or in a gap. Without that field a gap among the optical bands can also close, and a mode in it then isn't listed.", "local_modes": [{"r²SCAN_wavenumber_cm⁻¹": 806, "degeneracy": 1, "lies": "9% above the host's phonon bands", "motion": "It mainly stretches N#3–F#1.", "shares_of_its_kinetic_energy": {"F#1": 0.55, "N#3": 0.37, "Mg#2": 0.02, "N#6": 0.02}, "moves_for_a_longest_of_1": {"F#1": "0.07 -0.04 -1.00", "Mg#2": "0.10 -0.05 0.14", "N#3": "-0.34 0.18 0.87", "N#4": "0.02 0.01 0.09", "N#5": "0.00 -0.03 0.10", "N#6": "-0.14 0.08 0.17", "N#7": "-0.01 0.01 0.05"}, "changes_of_bonds_with_those_moves": {"F#1–N#3": 1.92, "F#1–Mg#2": -1.11, "Mg#2–N#6": -0.27, "Mg#2–Ga#8": 0.15, "Mg#2–Ga#9": 0.15}, "direction_of_F#1's_move": "4° from the c axis", "isotopes_in_r²SCAN": [{"change": "²⁶Mg in place of ²⁴Mg at Mg#2", "wavenumber_cm⁻¹": 805, "shift_cm⁻¹": -0.7}, {"change": "¹⁵N in place of ¹⁴N at N#3", "wavenumber_cm⁻¹": 796, "shift_cm⁻¹": -9.6}], "by_method_cm⁻¹": {"r²SCAN": 806, "HSE06": 939, "PBEsol": 760, "RPBE": 755}, "methods'_range_as_%_of_their_mean": 22.6}, {"r²SCAN_wavenumber_cm⁻¹": 766, "degeneracy": 1, "lies": "3% above the host's phonon bands, but so near them that the longest longitudinal optical waves, which the cell lacks, may reach it", "motion": "It's mostly a motion of other atoms, with under a tenth of its kinetic energy on F#1 and Mg#2.", "shares_of_its_kinetic_energy": {"N#6": 0.59, "N#5": 0.07, "N#4": 0.06, "N#7": 0.02}, "moves_for_a_longest_of_1": {"F#1": "0.02 -0.01 0.05", "Mg#2": "-0.02 0.01 -0.06", "N#3": "0.06 -0.03 -0.06", "N#4": "-0.21 -0.06 0.24", "N#5": "-0.05 0.22 0.27", "N#6": "0.36 -0.18 0.92", "N#7": "-0.07 0.03 -0.18", "Ga#12": "0.00 0.04 -0.03", "Ga#13": "-0.02 0.01 -0.08"}, "changes_of_bonds_with_those_moves": {"F#1–N#3": -0.11, "F#1–Mg#2": 0.12, "Mg#2–N#4": 0.21, "Mg#2–N#5": 0.22, "Mg#2–N#6": 0.41, "Mg#2–N#7": 0.12}, "isotopes_in_r²SCAN": [{"change": "¹⁵N in place of ¹⁴N at N#6", "no_value": "It then mixes with other modes, or no longer counts as local."}], "by_method_cm⁻¹": {"r²SCAN": 766, "HSE06": 768, "PBEsol": 741, "RPBE": 750}, "methods'_range_as_%_of_their_mean": 3.6}, {"r²SCAN_wavenumber_cm⁻¹": 750, "degeneracy": 1, "lies": "1% above the host's phonon bands, but so near them that the longest longitudinal optical waves, which the cell lacks, may reach it", "motion": "It's mostly a motion of other atoms, with under a tenth of its kinetic energy on F#1 and Mg#2.", "shares_of_its_kinetic_energy": {"N#4": 0.35, "N#5": 0.15, "Mg#2": 0.07, "N#6": 0.05}, "moves_for_a_longest_of_1": {"Mg#2": "0.23 0.24 -0.01", "N#3": "-0.09 -0.11 -0.03", "N#4": "-0.70 -0.29 0.65", "N#5": "-0.38 -0.40 -0.34", "N#6": "-0.23 -0.25 -0.14", "N#7": "0.03 0.03 -0.03", "Ga#8": "0.00 0.00 -0.07"}, "changes_of_bonds_with_those_moves": {"Mg#2–N#4": 1.08, "Mg#2–N#5": -0.64, "Mg#2–N#6": -0.15, "Mg#2–Ga#8": 0.27, "Mg#2–Ga#9": -0.21}, "isotopes_in_r²SCAN": [{"change": "²⁶Mg in place of ²⁴Mg at Mg#2", "no_value": "It then mixes with other modes, or no longer counts as local."}, {"change": "¹⁵N in place of ¹⁴N at N#4", "no_value": "It then mixes with other modes, or no longer counts as local."}], "by_method_cm⁻¹": {"r²SCAN": 750, "HSE06": 750, "PBEsol": 727, "RPBE": 739}, "methods'_range_as_%_of_their_mean": 3.2}, {"r²SCAN_wavenumber_cm⁻¹": 483, "degeneracy": 1, "lies": "in the gap between the host's phonon bands, from 342 to 538 cm⁻¹", "motion": "It's shared by F#1 and Mg#2.", "shares_of_its_kinetic_energy": {"Mg#2": 0.41, "N#3": 0.3, "F#1": 0.13, "N#6": 0.04}, "moves_for_a_longest_of_1": {"F#1": "0.29 -0.15 0.47", "Mg#2": "-0.11 0.05 -0.88", "N#3": "0.10 -0.06 0.99", "N#4": "-0.06 -0.03 0.01", "N#5": "0.00 0.05 0.02", "N#6": "-0.28 0.16 0.16", "N#7": "-0.01 0.01 0.25", "Ga#8": "0.05 0.03 0.02", "Ga#9": "0.00 -0.06 0.02"}, "changes_of_bonds_with_those_moves": {"F#1–N#3": 0.57, "F#1–Mg#2": 1.41, "Mg#2–N#6": -0.22, "Mg#2–N#7": -1.13, "Mg#2–Ga#8": -0.72, "Mg#2–Ga#9": -0.71}, "direction_of_Mg#2's_move": "8° from the c axis", "isotopes_in_r²SCAN": [{"change": "²⁶Mg in place of ²⁴Mg at Mg#2", "wavenumber_cm⁻¹": 475, "shift_cm⁻¹": -7.7}, {"change": "¹⁵N in place of ¹⁴N at N#3", "wavenumber_cm⁻¹": 477, "shift_cm⁻¹": -5.2}]}, {"r²SCAN_wavenumber_cm⁻¹": 386, "degeneracy": 1, "lies": "in the gap between the host's phonon bands, from 342 to 538 cm⁻¹", "shares_of_its_kinetic_energy": {"Mg#2": 0.38, "Ga#9": 0.08, "Ga#11": 0.08, "Ga#10": 0.08, "Ga#8": 0.07, "N#5": 0.06, "N#4": 0.05}, "moves_for_a_longest_of_1": {"Mg#2": "-0.45 -0.89 0.01", "N#4": "-0.40 -0.25 -0.11", "N#5": "-0.02 -0.49 0.11", "Ga#8": "0.08 0.03 0.25", "Ga#9": "-0.01 0.10 -0.26", "Ga#10": "0.19 0.18 0.08", "Ga#11": "0.05 0.26 -0.08", "Ga#12": "-0.02 0.06 -0.02"}, "changes_of_bonds_with_those_moves": {"Mg#2–N#4": -0.36, "Mg#2–N#5": 0.4, "Mg#2–Ga#8": -0.83, "Mg#2–Ga#9": 0.9}, "direction_of_Mg#2's_move": "89° from the c axis", "isotopes_in_r²SCAN": [{"change": "²⁶Mg in place of ²⁴Mg at Mg#2", "wavenumber_cm⁻¹": 381, "shift_cm⁻¹": -5.6}]}, {"r²SCAN_wavenumber_cm⁻¹": 379, "degeneracy": 1, "lies": "in the gap between the host's phonon bands, from 342 to 538 cm⁻¹", "shares_of_its_kinetic_energy": {"Mg#2": 0.4, "Ga#13": 0.09, "Ga#12": 0.07, "N#6": 0.04, "Ga#8": 0.04, "N#4": 0.02, "Ga#9": 0.02}, "moves_for_a_longest_of_1": {"F#1": "-0.02 0.01 -0.23", "Mg#2": "-0.90 0.43 0.12", "N#3": "0.04 -0.02 -0.21", "N#4": "-0.27 -0.14 -0.06", "N#5": "-0.02 0.21 -0.05", "N#6": "-0.37 0.21 0.03", "N#7": "-0.05 0.02 0.00", "Ga#8": "0.04 0.04 0.17", "Ga#9": "-0.02 -0.03 0.13", "Ga#10": "-0.08 -0.04 -0.02", "Ga#11": "0.00 0.12 -0.04", "Ga#12": "0.03 -0.24 0.09", "Ga#13": "0.09 -0.05 -0.26"}, "changes_of_bonds_with_those_moves": {"F#1–Mg#2": -0.1, "Mg#2–N#4": -0.27, "Mg#2–N#5": -0.22, "Mg#2–N#6": 0.57, "Mg#2–N#7": 0.12, "Mg#2–Ga#8": -0.48, "Mg#2–Ga#9": -0.34}, "direction_of_Mg#2's_move": "83° from the c axis", "isotopes_in_r²SCAN": [{"change": "²⁶Mg in place of ²⁴Mg at Mg#2", "wavenumber_cm⁻¹": 373, "shift_cm⁻¹": -5.8}]}], "light_atoms_in_r²SCAN": [{"atom": "F#1", "neighbours_Å": {"N#3": 1.502, "Mg#2": 1.861}, "angle_between_them_°": 148, "principal_axes": [{"axis": "-0.04 0.02 1.00", "force_constant_eV/Å²": 30.0, "own_wavenumber_cm⁻¹": 655, "quartiles_cm⁻¹": [350, 810, 810]}, {"axis": "0.88 -0.47 0.05", "force_constant_eV/Å²": 3.78, "own_wavenumber_cm⁻¹": 233, "quartiles_cm⁻¹": [150, 210, 230]}, {"axis": "0.47 0.88 0.00", "force_constant_eV/Å²": 0.98, "own_wavenumber_cm⁻¹": 119, "quartiles_cm⁻¹": [60, 60, 60]}]}, {"atom": "Mg#2", "neighbours_Å": {"F#1": 1.861, "N#4": 1.984, "N#5": 1.986, "N#6": 2.023, "N#7": 2.366, "Ga#8": 2.703, "Ga#9": 2.706}, "principal_axes": [{"axis": "0.85 0.43 0.31", "force_constant_eV/Å²": 17.8, "own_wavenumber_cm⁻¹": 450, "quartiles_cm⁻¹": [290, 390, 570]}, {"axis": "-0.29 0.87 -0.41", "force_constant_eV/Å²": 17.5, "own_wavenumber_cm⁻¹": 446, "quartiles_cm⁻¹": [290, 390, 570]}, {"axis": "0.44 -0.26 -0.86", "force_constant_eV/Å²": 12.7, "own_wavenumber_cm⁻¹": 380, "quartiles_cm⁻¹": [240, 350, 480]}]}], "bonds_by_method_Å": {"F#1–N#3": {"r²SCAN": 1.502, "HSE06": 1.451, "PBEsol": 1.504, "RPBE": 1.519}, "Mg#2–F#1": {"r²SCAN": 1.861, "HSE06": 1.863, "PBEsol": 1.874, "RPBE": 1.879}}, "host_crystal": {"primitive_cell_Å": ["3.1839 0.0000 0.0000", "-1.5920 2.7574 0.0000", "0.0000 0.0000 5.1846"], "supercell_matrices": {"72 sites": [[-2, 1, 1], [2, -1, 1], [3, 3, 1]]}}, "run_times": ["r²SCAN relaxation, force constants and local modes, in VASP, in the small cell (73 atoms): 5,452 s on 16 vCPUs (AMD EPYC).", "HSE06 relaxation and displacements, in VASP, in the small cell (73 atoms): 3,353 s on 32 vCPUs (Intel Xeon).", "PBEsol relaxation and displacements, in VASP, in the small cell (73 atoms): 414 s on 16 vCPUs (AMD EPYC).", "RPBE relaxation and displacements, in VASP, in the small cell (73 atoms): 638 s on 16 vCPUs (Intel Xeon).", "r²SCAN single point at another spin, in VASP, in the small cell (73 atoms): 217 s on 16 vCPUs (Intel Xeon)."]}